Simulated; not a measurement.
{"series": "Crystals of Cl and W", "what_changes": "the composition, and with it the structure", "about": "These values are gathered from the members' own records, and the series may have further members that aren't given here. A pair of members is compared in the methods that have both. The methods disagree on it if two put it in opposite orders, each by more than any stated margin, and it's otherwise too close to tell if one is within that margin. Signs are counted likewise. A percentage is null where the mean size is within the margin. Agreement between methods doesn't show that they're right.", "quantities": [{"quantity": "the static energy of formation from the elements, in eV an atom", "methods_and_checks": ["Plane-wave PAW DFT, with no Hubbard U or spin–orbit coupling. rev-vdW-DF2 made the structures, and the other functionals are single points on those. Each energy had a search for lower electronic states, and is extrapolated to no smearing. optB88-vdW is close kin to rev-vdW-DF2, so their agreement shows little, and RPBE has no dispersion, which leaves layered and molecular crystals strained or unbound. Cl is counted from the free molecule. This sort of solid hasn't been checked against measurements here."], "members": [{"member": "WCl6 in R-3 (148)", "rev-vdW-DF2": -1.039, "r²SCAN+rVV10": -1.118, "optB88-vdW": -1.122, "RPBE": -0.791}, {"member": "WCl5 in C2/m (12)", "rev-vdW-DF2": -1.008, "r²SCAN+rVV10": -1.103, "optB88-vdW": -1.092, "RPBE": -0.762}, {"member": "WCl4 in C2/m (12)", "rev-vdW-DF2": -1.021, "r²SCAN+rVV10": -1.112, "optB88-vdW": -1.101, "RPBE": -0.743}, {"member": "WCl3 in R-3 (148)", "rev-vdW-DF2": -0.951, "r²SCAN+rVV10": -1.044, "optB88-vdW": -1.021, "RPBE": -0.692}, {"member": "WCl2 in Cmce (64)", "rev-vdW-DF2": -0.856, "r²SCAN+rVV10": -0.95, "optB88-vdW": -0.922, "RPBE": -0.673}], "agreement": {"margin": 0.01, "all methods": {"on_each_member's_sign": {"agree": 5, "disagree": 0}, "on_each_pair's_order": {"agree": 8, "disagree": 1, "too_close_to_tell": 1}}, "r²SCAN+rVV10 against rev-vdW-DF2": {"on_each_member's_sign": {"agree": 5, "disagree": 0}, "on_each_pair's_order": {"agree": 8, "disagree": 0, "too_close_to_tell": 2}, "mean_difference": -0.0904, "mean_absolute_difference_as_percent_of_the_mean_size": 9.3, "mean_absolute_difference_in_changes_between_members_as_percent_of_their_mean_size": 8.0}, "optB88-vdW against rev-vdW-DF2": {"on_each_member's_sign": {"agree": 5, "disagree": 0}, "on_each_pair's_order": {"agree": 9, "disagree": 0, "too_close_to_tell": 1}, "mean_difference": -0.0766, "mean_absolute_difference_as_percent_of_the_mean_size": 7.9, "mean_absolute_difference_in_changes_between_members_as_percent_of_their_mean_size": 11.2}, "RPBE against rev-vdW-DF2": {"on_each_member's_sign": {"agree": 5, "disagree": 0}, "on_each_pair's_order": {"agree": 9, "disagree": 1}, "mean_difference": 0.243, "mean_absolute_difference_as_percent_of_the_mean_size": 24.9, "mean_absolute_difference_in_changes_between_members_as_percent_of_their_mean_size": 46.6}}}]}